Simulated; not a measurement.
{"film": "amorphous InGaZnO₄ (cooled at 270 K/ps)", "defect": "an oxygen vacancy", "series": "Oxygen vacancies in amorphous InGaZnO₄ (cooled at 270 K/ps), from site to site", "method": "Plane-wave PAW DFT in our DFT code, at the one k-point (¼, ¼, ¼) and at the film's own fixed lattice. r²SCAN found the structures, with the middle of a smooth cutoff at 330 eV in the searches and then at 540 eV. HSE06, DD-PBE0 and HISS are single points at those structures, at 510 eV. DD-PBE0 has 1/ε∞ = 0.279 of exact exchange, by the film's calculated ε∞, and HISS is a double range-separated hybrid. An even number of electrons was relaxed without spin, and then tested for a lower magnetic state in r²SCAN, but in the hybrids only at saddles with a narrow gap. \"HSE06, relaxed\" is no single point, but has each structure converged again in HSE06. At each charge DFT relaxed starting structures about the site, and for a full shell that stayed there a learned potential proposed more. The lowest form at the site was taken, which needn't be the lowest in the cell. Where hops were searched, it then settled, step by step, into any lower minimum that it reaches with its electrons kept, either over less than 0.2 eV or, if that minimum is no hop away, by a way no higher than its lowest hop. Values are for the settled form unless they say otherwise. A vacancy lies at that O site of the perfect film which is left over when all O are matched to those by the least movement, so it can move while trapped electrons stay on some of the same metals. An ionised one often settles at another site, and its main level then includes that move. Annealing, which wasn't done, would let an ionised one find lower sites and the glass close up further about it, and so raise its levels. A hop moves an O or H by over 1.5 Å to another site, or changes what an H is bonded to. It keeps any trapped electrons at every minimum and saddle on its way, and in r²SCAN has a barrier back of at least 0.15 eV. Its barrier is r²SCAN's highest saddle over the start, with no zero-point energy or correction for images. Where it has several, those within 0.1 eV of that one were tested too, and some lower ones, as where its prefactor is large. Its rate adds the waiting time over any of them that lengthens the wait by a quarter or more in some method. An untested one may still be the slowest. A rate is along that one way, and counts no time in any minimum but the start. A hop's end may fall further. A single hop may be undone, so these aren't the activation energies of diffusion. Climbing-image nudged elastic bands (NEBs) ran towards the likeliest neighbouring minima. A saddle was sought at each hump, and any that converged was relaxed down both sides, until saddles, or NEBs with no hump, joined the two ends, or a few rounds had run. The lowest hops found are given, with each sort of end in turn. Rates are from harmonic transition-state theory with quantum modes and no thermal expansion, times Skodje and Truhlar's tunnelling factor for a parabolic barrier. A prefactor is one saddle's rate divided by exp(−barrier/kT), so it includes the zero-point energy, which the barrier leaves out. Every method's rate has r²SCAN's prefactor, in which any other mode within 15 cm⁻¹ of zero counts as 15. The modes are the whole cell's, at the lower cutoff. Structures and charges are r²SCAN's. In, Ga and Zn count as bonded to O within 2.65, 2.35 and 2.5 Å, and to H within 2.45, 2.2 and 2.25. A bond to O is broken or made if it passes that by 0.15 Å on both sides. Coordinates are in Å from the O, the vacant site, the H or the middle of two H.", "film's_making": "The film is modelled by 8 cubic, periodic and stoichiometric cells of 168 atoms, with no surface and no hydrogen of their own. A learned potential cooled each from a melt, at 270 K/ps from 1,900 to 700 K, at no pressure. r²SCAN relaxed the cells to zero pressure, though a cube keeps a shear stress of about 1 GPa, and aged them: it put a vacancy (neutral, and +2) or a proton at each O, or a hydride beside each metal atom, relaxed, undid that and relaxed again, and kept any form that was over 0.04 eV lower with no O–O or metal–metal bond. A wider search can still find lower ones. A sputtered or ALD film isn't made so, and its structure may differ.", "known_errors": "At 34 sites r²SCAN's search was repeated with twice the effort and another seed. Of their 50 lowest barriers, 37 stayed within 0.05 eV. The rest moved by a median of 24%, and three several-fold, mostly as the defect began in another form. At the full cutoff and with opposite finite differences, 12 hops' r²SCAN prefactors moved by 0.08 of a decade (root mean square; 20%), but the harmonic approximation itself wasn't tested. Converged again in cells eight times as large, in r²SCAN at the lower cutoff, 61 barriers moved by 0.10 eV (root mean square; 12% of their mean), and most where the defect rearranges the film widely. Nine more had saddles whose filled level lay over r²SCAN's conduction edge or within 0.3 eV of it, and at least four of those ionised. Even with their electrons kept at the defect, the nine fell by 25% on average (17% in HSE06 at those structures), and two by over 75%. At the same structures, 31 r²SCAN barriers differed in VASP by 0.05 eV (root mean square; 6%). Against the RPA at the same structures, 36 barriers of defects with H were on average 12% lower in r²SCAN, and 7 to 8% in HSE06 and DD-PBE0, while HISS's scattered by 12%. For 24 of bare vacancies, the root mean square difference was 5% in HSE06 and DD-PBE0, 10% in r²SCAN and 14% in HISS. ", "lab_check": "We found no measured barrier or rate that is known to be this defect's, so these values are unchecked. Models of films' anneals and transistors' drift that were built on like calculations have missed their tests against measurements.", "cell": {"atoms": "In24 Ga24 Zn24 O96", "side_Å": 13.05, "film's_density_g/cm³": 5.75}, "site": "cell 2, site 133 (InGaZn2), an O that was chosen at random, apart from its cell's others", "charges": [{"charge": "+2", "start": {"vacant_O_site_in_the_perfect_film": {"its_metals_(and_how_many_O_each_has)": "Ga at 1.87 Å (4 O), Zn at 2.03 Å (4 O), Zn at 2.05 Å (4 O), In at 2.26 Å (6 O)", "Bader_charge_e": -1.31, "electron's_potential_energy_over_the_mean_at_O_eV": -0.53}}, "search": "12 relaxations at neighbouring places, 27 NEBs and 27 saddles", "hops": [{"hop": "the vacancy moves", "saddles_on_the_way": 4, "at_the_highest": "a rearrangement on the way", "film's_change": {"furthest_move": "O by 1.81 Å", "move_over_0.5_Å": "13 O, 4 Zn, 2 In and 2 Ga", "bonds_broken": "4 In–O, 3 Ga–O and 5 Zn–O", "bonds_made": "3 In–O, 2 Ga–O and 5 Zn–O"}, "saddle": {"its_unstable_mode_moves_most": "Zn", "moving_O's_metals": "Ga at 1.79 Å (4 O), Zn at 1.93 Å (4 O), Zn at 2.48 Å (4 O)", "atoms_within_3.5_Å_of_the_moving_O_xyz": "O 0.00 0.00 0.00; Ga -0.03 -1.17 -1.35; Zn -0.76 -0.57 1.68; Zn -1.64 1.72 0.72; O -1.04 -0.07 -2.55; O -0.77 1.22 2.36; O 1.51 -1.05 -2.42; In 2.46 0.76 -1.76; O -0.99 2.97 -0.56; O 1.96 -0.74 2.42; O -0.42 -2.38 2.12; Zn 1.12 1.04 2.92; O -0.12 -3.01 -1.37; Zn 0.82 3.27 0.29", "imaginary_wavenumber_cm⁻¹": 79}, "end": {"metals_about_the_emptied_site": "InZn2"}, "end_over_the_start_eV": {"r²SCAN": 0.02, "HSE06": -0.04, "DD-PBE0": -0.05, "HISS": -0.08, "HSE06, relaxed": -0.01}, "barrier_eV": {"r²SCAN": 0.57, "HSE06": 0.55, "DD-PBE0": 0.55, "HISS": 0.53, "HSE06, relaxed": 0.55}, "barrier's_range_across_methods": {"eV": 0.04, "percent_of_their_mean": 7}, "zero-point_change_eV": 0.01, "rates": {"100 °C": {"prefactor_THz": 15.0, "log10_of_the_rate_per_second": {"r²SCAN": 5.5, "HSE06": 5.7, "DD-PBE0": 5.7, "HISS": 6.0, "HSE06, relaxed": 5.8}, "range_in_decades": 0.5}, "250 °C": {"prefactor_THz": 17.0, "log10_of_the_rate_per_second": {"r²SCAN": 7.8, "HSE06": 7.9, "DD-PBE0": 7.9, "HISS": 8.2, "HSE06, relaxed": 8.0}, "range_in_decades": 0.4}, "400 °C": {"prefactor_THz": 18.0, "log10_of_the_rate_per_second": {"r²SCAN": 9.0, "HSE06": 9.1, "DD-PBE0": 9.1, "HISS": 9.3, "HSE06, relaxed": 9.2}, "range_in_decades": 0.3}}}, {"hop": "the vacancy moves", "saddles_on_the_way": 4, "at_the_highest": "a rearrangement on the way", "film's_change": {"furthest_move": "O by 1.95 Å", "move_over_0.5_Å": "10 O, 2 Ga, 3 In and 1 Zn", "bonds_broken": "3 In–O, 3 Ga–O and 3 Zn–O", "bonds_made": "3 In–O, 2 Ga–O and 3 Zn–O"}, "saddle": {"its_unstable_mode_moves_most": "Ga", "moving_O's_metals": "Ga at 1.91 Å (5 O), In at 2.25 Å (6 O), In at 2.27 Å (5 O)", "atoms_within_3.5_Å_of_the_moving_O_xyz": "O 0.00 0.00 0.00; Ga -1.85 0.51 -0.04; In 1.73 0.39 1.39; In 0.49 -0.10 -2.22; Ga -0.77 -2.35 1.17; O -2.20 -1.32 1.14; O -1.30 -1.25 -2.35; O 1.81 1.61 -1.74; O -1.84 2.06 -1.16; O -2.23 1.24 1.64; O 0.03 -3.12 -0.25; O 3.18 -0.30 0.01; In 0.09 2.83 -1.56; O 1.76 -1.69 -2.12; O 2.08 -1.89 1.77; O 0.32 3.28 0.57; O 0.61 1.01 3.13; In 2.44 -2.29 -0.28", "imaginary_wavenumber_cm⁻¹": 77}, "end": {"metals_about_the_emptied_site": "InGa2Zn"}, "end_over_the_start_eV": {"r²SCAN": 0.06, "HSE06": -0.04, "DD-PBE0": -0.06, "HISS": -0.22, "HSE06, relaxed": -0.02}, "barrier_eV": {"r²SCAN": 1.5, "HSE06": 1.45, "DD-PBE0": 1.44, "HISS": 1.34, "HSE06, relaxed": 1.48}, "barrier's_range_across_methods": {"eV": 0.16, "percent_of_their_mean": 11}, "zero-point_change_eV": 0.04, "rates": {"100 °C": {"prefactor_THz": 2.4, "log10_of_the_rate_per_second": {"r²SCAN": -7.9, "HSE06": -7.2, "DD-PBE0": -7.1, "HISS": -5.7, "HSE06, relaxed": -7.6}, "range_in_decades": 2.2}, "250 °C": {"prefactor_THz": 3.3, "log10_of_the_rate_per_second": {"r²SCAN": -2.0, "HSE06": -1.5, "DD-PBE0": -1.4, "HISS": -0.4, "HSE06, relaxed": -1.8}, "range_in_decades": 1.6}, "400 °C": {"prefactor_THz": 3.8, "log10_of_the_rate_per_second": {"r²SCAN": 1.3, "HSE06": 1.7, "DD-PBE0": 1.8, "HISS": 2.5, "HSE06, relaxed": 1.5}, "range_in_decades": 1.2}}}, {"hop": "the vacancy moves", "saddles_on_the_way": 3, "film's_change": {"furthest_move": "O by 3.11 Å", "move_over_0.5_Å": "13 O, 2 Ga, 1 In and 1 Zn", "bonds_broken": "4 In–O, 4 Ga–O and 2 Zn–O", "bonds_made": "2 In–O, 4 Ga–O and 3 Zn–O"}, "saddle": {"its_unstable_mode_moves_most": "O", "moving_O's_metals": "Ga at 1.80 Å (4 O), In at 2.03 Å (6 O)", "atoms_within_3.5_Å_of_the_moving_O_xyz": "O 0.00 0.00 0.00; Ga -0.77 -1.61 -0.21; In 1.83 0.85 0.20; O -2.42 -0.87 -0.63; O 0.65 1.83 1.90; Zn -0.38 0.43 2.68; O -2.33 1.69 -0.04; O 2.35 -1.72 0.31; Ga -2.22 0.82 -1.75; O -0.06 -2.57 -1.66; O -0.49 -2.91 1.06; O 2.98 0.25 -1.46; In -0.86 3.11 0.80; Zn 1.31 -2.68 1.51; In 2.27 -1.72 -1.76", "imaginary_wavenumber_cm⁻¹": 150}, "end": {"metals_about_the_emptied_site": "In2Ga"}, "end_over_the_start_eV": {"r²SCAN": 0.82, "HSE06": 0.76, "DD-PBE0": 0.77, "HISS": 0.77, "HSE06, relaxed": 0.79}, "barrier_eV": {"r²SCAN": 1.69, "HSE06": 1.68, "DD-PBE0": 1.69, "HISS": 1.71, "HSE06, relaxed": 1.69}, "barrier's_range_across_methods": {"eV": 0.03, "percent_of_their_mean": 2}, "zero-point_change_eV": 0.02, "rates": {"100 °C": {"prefactor_THz": 5.2, "log10_of_the_rate_per_second": {"r²SCAN": -10.1, "HSE06": -9.9, "DD-PBE0": -10.1, "HISS": -10.3, "HSE06, relaxed": -10.1}, "range_in_decades": 0.4}, "250 °C": {"prefactor_THz": 6.2, "log10_of_the_rate_per_second": {"r²SCAN": -3.5, "HSE06": -3.4, "DD-PBE0": -3.5, "HISS": -3.7, "HSE06, relaxed": -3.5}, "range_in_decades": 0.3}, "400 °C": {"prefactor_THz": 6.6, "log10_of_the_rate_per_second": {"r²SCAN": 0.2, "HSE06": 0.3, "DD-PBE0": 0.2, "HISS": 0.0, "HSE06, relaxed": 0.2}, "range_in_decades": 0.2}}}]}, {"charge": "0", "start": {"vacant_O_site_in_the_perfect_film": {"its_metals_(and_how_many_O_each_has)": "Ga at 1.87 Å (4 O), Zn at 2.03 Å (4 O), Zn at 2.05 Å (4 O), In at 2.26 Å (6 O)", "Bader_charge_e": -1.31, "electron's_potential_energy_over_the_mean_at_O_eV": -0.53}, "trapped_electrons": {"of_the_highest_filled_level": "Ga with 3 O has 19% (and gains 0.69 e), Zn with 3 O has 15% (and gains 0.36 e)", "closest_of_those_metals": "Ga–Zn at 2.56 Å, against 3.37 in the perfect film"}}, "search": "13 relaxations at neighbouring places, 20 NEBs and 24 saddles", "ionising": "It can give electrons to the conduction band. In r²SCAN the lowest such way found has its top 0.30 eV over the start. That is only an upper bound, and has no rate, since the band lies well over its true edge at this k-point. That way is lower than any hop that was found at this charge, so in r²SCAN it would probably ionise first.", "hops": [{"hop": "the vacancy moves", "saddles_on_the_way": 4, "at_the_highest": "a rearrangement on the way", "film's_change": {"furthest_move": "O by 1.97 Å", "move_over_0.5_Å": "6 O, 2 Zn and 2 Ga", "bonds_broken": "2 In–O, 1 Ga–O and 2 Zn–O", "bonds_made": "1 In–O, 2 Ga–O and 2 Zn–O"}, "saddle": {"its_unstable_mode_moves_most": "O", "moving_O's_metals": "Zn at 1.97 Å (3 O), In at 2.11 Å (6 O), Ga at 2.31 Å (4 O), In at 2.31 Å (6 O), Zn at 2.31 Å (4 O)", "atoms_within_3.5_Å_of_the_moving_O_xyz": "O 0.00 0.00 0.00; Zn -0.68 -0.92 1.60; In 0.49 -0.60 -1.97; Ga -2.25 -0.43 -0.24; In -0.17 2.27 -0.35; Zn 2.19 0.69 0.25; O 1.46 1.48 -1.53; O -1.67 -1.07 -1.94; O -1.95 -2.22 0.33; O 1.78 2.18 1.36; Zn -1.93 1.13 2.39; O -1.78 2.12 -1.84; O -1.18 2.79 1.47; O 0.49 -1.73 2.89; O 0.34 -3.00 -1.67", "imaginary_wavenumber_cm⁻¹": 151}, "end": {"trapped_electrons": {"of_the_highest_filled_level": "Zn with 3 O has 19% (and gains 0.54 e), In with 5 O has 12% (and gains 0.41 e), Zn with 4 O has 7% (and gains 0.19 e)", "closest_of_those_metals": "Zn–Zn at 2.63 Å, against 3.01 in the perfect film"}, "metals_about_the_emptied_site": "InZn2"}, "end_over_the_start_eV": {"r²SCAN": -0.82, "HSE06": -0.76, "DD-PBE0": -0.73, "HISS": -0.61, "HSE06, relaxed": -0.77}, "barrier_eV": {"r²SCAN": 0.56, "HSE06": 0.69, "DD-PBE0": 0.72, "HISS": 0.85, "HSE06, relaxed": 0.68}, "barrier's_range_across_methods": {"eV": 0.3, "percent_of_their_mean": 42}, "zero-point_change_eV": -0.04, "other_saddles_that_slow_it": [{"over_r²SCAN's_highest_eV": {"r²SCAN": -0.06, "HSE06": -0.1, "DD-PBE0": -0.11, "HISS": -0.13}, "imaginary_wavenumber_cm⁻¹": 137, "zero-point_change_eV": -0.05, "prefactor_THz": {"100 °C": 91.0, "250 °C": 79.0, "400 °C": 75.0}}, {"over_r²SCAN's_highest_eV": {"r²SCAN": -0.12, "HSE06": 0.04, "DD-PBE0": 0.15, "HISS": 0.27}, "imaginary_wavenumber_cm⁻¹": 115, "zero-point_change_eV": -0.04, "prefactor_THz": {"100 °C": 710.0, "250 °C": 660.0, "400 °C": 640.0}}], "rates": {"100 °C": {"prefactor_THz": 160.0, "log10_of_the_rate_per_second": {"DD-PBE0": 3.0}}, "250 °C": {"prefactor_THz": 150.0, "log10_of_the_rate_per_second": {"DD-PBE0": 6.3}}, "400 °C": {"prefactor_THz": 140.0, "log10_of_the_rate_per_second": {"DD-PBE0": 8.1}}}, "notes": ["Its rates count the other saddles given too, while the barrier and the prefactor beside them are those of r²SCAN's highest alone. A height over it is from single points at both saddles, as the search left them, with spin tested only at a narrow gap.", "It has no rate in r²SCAN, HSE06, HISS and relaxed HSE06, where at another of its saddles the highest filled level lies over the conduction edge or within 0.3 eV of it."]}, {"hop": "the vacancy moves", "saddles_on_the_way": 3, "film's_change": {"furthest_move": "O by 1.97 Å", "move_over_0.5_Å": "10 O, 1 Ga, 1 In and 4 Zn", "bonds_broken": "3 In–O, 2 Ga–O and 2 Zn–O", "bonds_made": "5 In–O, 1 Ga–O and 3 Zn–O"}, "saddle": {"its_unstable_mode_moves_most": "O", "moving_O's_metals": "Ga at 1.84 Å (3 O), Zn at 1.87 Å (3 O)", "atoms_within_3.5_Å_of_the_moving_O_xyz": "O 0.00 0.00 0.00; Ga -0.21 1.07 -1.48; Zn 1.87 -0.10 0.03; O -2.09 -1.34 1.45; O 0.22 -0.12 -2.95; In -1.19 -2.74 -0.01; Zn -0.11 2.70 1.41; O -1.89 1.76 -1.82; O 2.57 -0.55 1.77; Zn 1.24 0.30 2.91; Zn -2.35 0.44 2.15; O 0.49 -2.95 1.38; Zn -0.65 -1.91 2.69; O 3.16 0.03 -1.28; O -0.74 0.07 3.37", "imaginary_wavenumber_cm⁻¹": 113}, "end": {"trapped_electrons": {"of_the_highest_filled_level": "Ga with 3 O has 17% (and gains 0.53 e), In with 4 O has 15% (and gains 0.54 e)", "closest_of_those_metals": "Ga–In at 2.70 Å, against 3.42 in the perfect film"}, "metals_about_the_emptied_site": "InGa2Zn"}, "end_over_the_start_eV": {"r²SCAN": -0.05, "HSE06": -0.05, "DD-PBE0": -0.05, "HISS": -0.05, "HSE06, relaxed": -0.06}, "barrier_eV": {"r²SCAN": 0.63, "HSE06": 0.68, "DD-PBE0": 0.7, "HISS": 0.8, "HSE06, relaxed": 0.68}, "barrier's_range_across_methods": {"eV": 0.17, "percent_of_their_mean": 24}, "zero-point_change_eV": -0.03, "rates": {"100 °C": {"prefactor_THz": 59.0, "log10_of_the_rate_per_second": {"r²SCAN": 5.3, "HSE06": 4.6, "DD-PBE0": 4.3, "HISS": 3.0, "HSE06, relaxed": 4.6}, "range_in_decades": 2.3}, "250 °C": {"prefactor_THz": 59.0, "log10_of_the_rate_per_second": {"r²SCAN": 7.7, "HSE06": 7.2, "DD-PBE0": 7.0, "HISS": 6.1, "HSE06, relaxed": 7.2}, "range_in_decades": 1.6}, "400 °C": {"prefactor_THz": 59.0, "log10_of_the_rate_per_second": {"r²SCAN": 9.1, "HSE06": 8.7, "DD-PBE0": 8.5, "HISS": 7.8, "HSE06, relaxed": 8.7}, "range_in_decades": 1.3}}}]}], "note_on_the_runs": "A run of rough relaxations has up to four, with the time of all and the steps of the longest.", "run_times": ["rough r²SCAN relaxations of a search, in our DFT code, 7 runs (167 atoms): 56 to 383 s each on 8 vCPUs (AMD EPYC, Intel Xeon).", "rough r²SCAN bands, with their saddles and descents, in our DFT code, 47 runs (167 atoms): 137 to 2,015 s each on 8 vCPUs (AMD EPYC, Intel Xeon).", "r²SCAN saddle search and single point, in our DFT code, 8 runs (167 atoms): 213 to 725 s each on 8 vCPUs (AMD EPYC, Intel Xeon).", "single points in HSE06, DD-PBE0, HISS, with the search for lower states, in our DFT code, 4 runs (167 atoms): 45 to 97 s each on one H100.", "HSE06 saddle search and single point, in our DFT code, 2 runs (167 atoms): 33 s each on one H100.", "r²SCAN relaxation and single point, in our DFT code, 5 runs (167 atoms): 178 to 568 s each on 8 vCPUs (AMD EPYC, Intel Xeon).", "HSE06 relaxation and single point, in our DFT code, 2 runs (167 atoms): 25 to 29 s each on one H100.", "the whole cell's rough r²SCAN force constants, by finite differences, in our DFT code, 5 runs (167 atoms): 149 to 172 s each on one H200.", "the whole cell's rough r²SCAN force constants, by finite differences, in our DFT code, 6 runs (167 atoms): 173 to 217 s each on one H100.", "single points in HSE06, DD-PBE0, HISS, with the search for lower states, in our DFT code, 6 runs (167 atoms): 38 to 86 s each on one H200.", "HSE06 saddle search and single point, in our DFT code, 3 runs (167 atoms): 26 to 34 s each on one H200.", "HSE06 relaxation and single point, in our DFT code, 3 runs (167 atoms): 20 to 24 s each on one H200.", "single points in r²SCAN, HSE06, DD-PBE0, HISS, with the search for lower states, in our DFT code, 9 runs (167 atoms): 41 to 234 s each on one H100."]}